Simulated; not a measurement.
{"property": "cleavage with guests", "host": "MoSi2", "host_structure": "C11b", "plane": "(0 0 1)", "guest": "Cr on Mo sites", "coverage": "2.44 per nm², which is 1 in 4 of the plane's own cells", "series": ["The cleavage of C11b MoSi2 on (0 0 1), with guests on Mo sites, 1 in 4 cells", "The cleavage of C11b MoSi2 on (0 0 1), with Cr on Mo sites"], "definition": "The guests lie in an ordered sheet at the cut. The work of separation is the energy to part the crystal at a cut, per unit area, and so is the sum of the two new faces' energies. The rigid one moves the two sides apart with no atom relaxed, and the traction is its slope with the opening. The relaxed work's change for each guest is the guest's energy on the new face less that in the crystal, which is the segregation energy in Rice and Wang's theory of embrittlement. A negative one weakens the crystal. The number of guests is fixed, as in a fast fracture, and every cell is neutral. The relaxed work takes them from their lowest form in the crystal to their lowest on a face, and the rigid one parts the crystal as it has relaxed around them. The rigid values are those of one cut. The cut one layer further along, or one that leaves the guests on the other half, can be weaker. Other defects of the same atoms in the crystal, such as an interstitial guest beside a vacancy, weren't searched, and may be lower. The z axis is the plane's normal, so a slab's upper face is (0 0 1).", "method": "r²SCAN in VASP 6.6.1 (a patched build), on 36 sites that are 11.7 Å thick, in a cell of 6.40 × 6.40 Å, with about 12.5 Å of vacuum once they're apart. The learned potential PET-MAD ranked the plane's cuts, of which r²SCAN's lowest was taken, and searched the clean faces for a reconstruction in this cell. It then relaxed the guest from the faces' outermost Mo sites, and from each sort of Mo site in the crystal, in 22 relaxations. r²SCAN relaxed the lowest forms, and every value and structure here is DFT's. In the crystal the plane's lattice and the cell's lean were held, and its height relaxed on the coarser mesh, so the traction at no opening isn't quite zero. The guest started from 10.5 and 3.5 μB, which VASP spreads over all its valence electrons, so that its d shell gets under half. In the guest's relaxations, the host's own atoms were given moments only on a face whose clean form has some. Proposed forms in which a layer peels off were left out, since in a metastable crystal they begin another phase. So were clean faces on which the search's heat or hard shakes had put an atom on another element's site, or sunk one metal below another, which takes diffusion. The slab's middle, with 12 of its atoms, was held as in the crystal. The rest was relaxed on 16 k-points, and the energy is on 49 k-points, with Methfessel–Paxton smearing of 0.2 eV and, where its faces differ, a dipole correction. A relaxation had that only if the slab has a gap and its two vacuum levels differ by over 1 eV. The closed cell has the same points in the plane, and its cut was opened by lengthening its third vector, with fewer points along that as it opens, which can move the curve's tail by up to 3% of the work. All values are from plane waves to 600 eV and the PAW datasets Mo_sv_GW, Si and Cr_sv_GW. Stresses were corrected for the basis's Pulay stress. Moments, parallel on each face, were tried on any d elements among the atoms that lose bonds. A magnetic state is given if it's over 4 meV lower, so where moments are just setting in, a traction can be too high by a few per cent of the peak. PBEsol, RPBE and r²SCAN+rVV10 repeated the key energies, and the traction at r²SCAN's peak, as single points on its structures, strained to their own lattices, but for r²SCAN+rVV10, which is on r²SCAN's. The other functionals had the starting moments of r²SCAN's magnetic states, and tried no others. Bader's charges are from critic2. Neighbours are listed out to 3.14 Å, or to 1.22 times the nearest one's distance if that is more, and gaps are those on the k-mesh. There is no spin–orbit coupling, zero-point motion or temperature.", "known_errors": "Values of this sort haven't been checked against measurements. In a few tests, a finer k-mesh, a thicker slab or single points in a second code, our DFT code, moved a guest's change in the relaxed work by about 0.01 eV, or under 1% of its cell's work. A harder search of 9 random cases moved none by over 0.01 eV. Those forms are included, but a face, or a guest on a site, may have a lower one too. The changes in the rigid work and the traction depend far more on the guest's form, and on how it lies to the cut: with N in AlN, two equally low forms give the first as 0.0 and −1.0 eV. ", "change_in_the_relaxed_work_eV_per_guest": {"r2SCAN": -0.17, "PBEsol": -0.14, "RPBE": -0.14, "r2SCAN+rVV10": -0.19}, "agreement_on_that_change": "The methods agree on the sign. They span 0.05 eV, or 31% of their mean size.", "change_in_the_relaxed_work_percent": {"r2SCAN": -1.4, "PBEsol": -1.0, "RPBE": -1.2, "r2SCAN+rVV10": -1.3}, "change_in_the_rigid_work_eV_per_guest": {"r2SCAN": -0.11, "PBEsol": -0.08, "RPBE": -0.1, "r2SCAN+rVV10": -0.12}, "change_in_the_peak_traction_percent": {"r2SCAN": -1.3, "PBEsol": -1.3, "RPBE": -1.4, "r2SCAN+rVV10": -1.3}, "agreement_on_the_traction's_change": "Every method is within 1.5 percentage points of zero.", "relaxed_work_of_separation_J_per_m2": {"with_guests": {"r2SCAN": 4.86, "PBEsol": 5.22, "RPBE": 4.29, "r2SCAN+rVV10": 5.4}, "clean": {"r2SCAN": 4.93, "PBEsol": 5.27, "RPBE": 4.35, "r2SCAN+rVV10": 5.48}}, "peak_traction_GPa": {"with_guests": {"r2SCAN": 34.9, "PBEsol": 35.4, "RPBE": 31.7, "r2SCAN+rVV10": 35.9}, "clean": {"r2SCAN": 35.4, "PBEsol": 35.8, "RPBE": 32.2, "r2SCAN+rVV10": 36.3}}, "cut": {"bonds_broken_in_the_cell": "8 Mo–Si of 2.62 Å, 16 Si–Si of 2.63 Å", "outermost_atoms": "4 Si on both faces", "gap_between_its_atomic_planes_ang": 1.33}, "perfect_crystal_r2SCAN": {"space_group": "I4/mmm (139)", "conventional_cell_to_which_the_indices_refer": {"a_ang": 3.202, "c_ang": 7.817}, "atoms": [{"element": "Si", "neighbours_ang": "1 Si at 2.575, 4 Mo at 2.605, 1 Mo at 2.621, 4 Si at 2.628", "bader_charge_e": -0.05}, {"element": "Mo", "neighbours_ang": "8 Si at 2.605, 2 Si at 2.621", "bader_charge_e": 0.09}]}, "guest_in_the_crystal_r2SCAN": {"distance_from_the_cut's_middle_ang": 1.93, "neighbours_ang": "8 Si at 2.564, 2 Si at 2.575", "bader_charge_e": 0.4, "expansion_along_the_normal_ang": -0.05, "starts_on_the_coarser_mesh": [{"start": "one of the search's, from 10.5 μB on the guest", "ended": "as the one given"}, {"start": "one of the search's, from 3.5 μB on the guest", "energy_eV": 0.0}], "structure": {"cell_ang": [[6.404, 0.0, 0.0], [0.0, 6.404, 0.0], [-1.601, -1.601, 11.673]], "atoms_ang": ["Si 0.000 0.000 0.657", "Mo 1.598 -1.604 1.937", "Si 0.000 0.000 3.225", "Si 1.601 -1.601 4.562", "Mo 3.205 -3.205 5.845", "Si 1.601 -1.601 7.136", "Si 3.225 -3.226 8.463", "Si 3.226 -3.225 10.992", "Si 0.000 3.202 0.630", "Mo 1.598 1.604 1.937", "Si 0.000 3.202 3.222", "Si 1.601 1.601 4.557", "Mo 3.205 0.003 5.845", "Si 1.601 1.601 7.125", "Si 3.225 0.023 8.463", "Mo 4.803 -1.601 9.727", "Si 3.226 0.024 10.992", "Si 3.202 0.000 0.646", "Mo 4.806 -1.604 1.937", "Si 3.202 0.000 3.220", "Si 4.803 -1.601 4.557", "Mo 6.401 -3.205 5.844", "Si 4.803 -1.601 7.125", "Si 6.381 -3.226 8.463", "Mo 8.005 -4.803 9.727", "Si 6.381 -3.225 10.992", "Si 3.202 3.202 0.657", "Mo 4.806 1.604 1.938", "Si 3.202 3.202 3.225", "Si 4.803 1.601 4.560", "Mo 6.401 0.003 5.845", "Si 4.803 1.601 7.152", "Si 6.381 0.023 8.463", "Mo 8.005 -1.601 9.727", "Si 6.381 0.023 10.992", "Cr 4.803 -4.803 9.727"]}}, "guest_on_a_face_r2SCAN": {"face": "upper", "height_over_the_host's_outermost_atom_ang": -1.27, "neighbours_ang": "1 Si at 2.477, 4 Si at 2.494, 4 Si at 2.542", "bader_charge_e": 0.32, "work_function_eV": {"upper_face": 4.56, "lower_face": 4.6}, "starts_on_the_coarser_mesh": [{"start": "one of the search's, from 10.5 μB on the guest", "ended": "as the one given"}, {"start": "one of the search's, from 3.5 μB on the guest", "energy_eV": 0.0}], "structure": {"cell_ang": [[6.404, 0.0, 0.0], [0.0, 6.404, 0.0], [0.0, 0.0, 22.9]], "atoms_ang": ["Si 0.001 0.000 6.363", "Mo 1.602 -1.601 7.570", "Si 0.001 0.000 8.849", "Si 1.602 -1.601 10.159", "Mo 3.203 -3.202 11.446", "Si 1.602 -1.601 12.734", "Si 3.211 -3.210 14.033", "Si 3.288 -3.287 16.484", "Si 0.001 3.202 6.363", "Mo 1.602 1.601 7.570", "Si 0.001 3.202 8.849", "Si 1.602 1.601 10.159", "Mo 3.203 0.000 11.446", "Si 1.602 1.601 12.734", "Si 3.211 0.008 14.033", "Mo 4.804 -1.601 15.305", "Si 3.288 0.084 16.484", "Si 3.204 0.000 6.363", "Mo 4.804 -1.601 7.570", "Si 3.203 0.000 8.849", "Si 4.804 -1.601 10.159", "Mo 6.405 -3.202 11.446", "Si 4.804 -1.601 12.734", "Si 6.397 -3.210 14.033", "Mo 8.006 -4.803 15.305", "Si 6.321 -3.287 16.484", "Si 3.204 3.202 6.363", "Mo 4.804 1.601 7.571", "Si 3.203 3.202 8.849", "Si 4.804 1.601 10.159", "Mo 6.405 0.000 11.446", "Si 4.804 1.601 12.734", "Si 6.397 0.008 14.033", "Mo 8.006 -1.601 15.356", "Si 6.321 0.084 16.484", "Cr 4.804 -4.803 15.211"]}}, "clean_slab_r2SCAN": {"work_function_eV": 4.6, "largest_move_from_the_crystal's_sites_ang": 0.11}, "rigid_opening_with_guests_r2SCAN": {"columns": ["opening_ang", "energy_J_per_m2", "traction_GPa"], "rows": ["0 | 0.0 | -0.06", "0.25 | 0.396 | 27.1", "0.45 | 1.022 | 34.0", "0.58 | 1.472 | 34.9", "0.65 | 1.715 | 34.7", "0.9 | 2.545 | 31.4", "1.4 | 3.811 | 18.6", "2.2 | 4.641 | 5.1", "apart | 4.995 | –"]}, "rigid_opening_clean_r2SCAN": {"columns": ["opening_ang", "energy_J_per_m2", "traction_GPa"], "rows": ["0 | 0.0 | 0.0", "0.25 | 0.401 | 27.4", "0.45 | 1.034 | 34.5", "0.58 | 1.489 | 35.4", "0.65 | 1.736 | 35.1", "0.9 | 2.577 | 31.8", "1.4 | 3.857 | 18.7", "2.2 | 4.687 | 5.09", "apart | 5.039 | –"]}, "run_times": ["r²SCAN relaxation of the crystal, in VASP (3 atoms): 440 s on 16 vCPUs (AMD EPYC).", "a search of cuts and their faces on the learned potential PET-MAD (9 atoms): 59 s on 16 vCPUs (Intel Xeon).", "r²SCAN relaxation of a slab, in VASP (9 atoms): 159 s on 16 vCPUs (Intel Xeon).", "r²SCAN trial of moments, in VASP (9 atoms): 284 s on 16 vCPUs (AMD EPYC).", "r²SCAN relaxation of a slab, from a shake, in VASP (9 atoms): 330 s on 16 vCPUs (AMD EPYC).", "a search of faces in a wider cell on the learned potential PET-MAD (36 atoms): 459 s on 16 vCPUs (AMD EPYC).", "r²SCAN relaxation of a slab, in VASP, 3 runs (36 atoms): 299 to 2,430 s each on 32 vCPUs (AMD EPYC).", "r²SCAN trial of moments, in VASP, 9 runs (36 atoms): 739 to 1,728 s each on 32 vCPUs (AMD EPYC).", "r²SCAN relaxation of a slab, from a shake, in VASP (36 atoms): 1,895 s on 32 vCPUs (AMD EPYC).", "a search of a guest's sites on the learned potential PET-MAD (36 atoms): 88 s on 16 vCPUs (AMD EPYC).", "r²SCAN single point of the closed cell, in VASP, 3 runs (36 atoms): 225 to 947 s each on 32 vCPUs (AMD EPYC, Intel Xeon).", "r²SCAN single point of a slab, in VASP, 4 runs (36 atoms): 482 to 4,157 s each on 32 vCPUs (AMD EPYC, Intel Xeon).", "r²SCAN single point of a partly opened cut, in VASP, 14 runs (36 atoms): 540 to 891 s each on 32 vCPUs (AMD EPYC, Intel Xeon).", "PBEsol relaxation of the crystal, in VASP (3 atoms): 74 s on 16 vCPUs (AMD EPYC).", "PBEsol single point of the closed cell, in VASP, 2 runs (36 atoms): 348 to 366 s each on 32 vCPUs (AMD EPYC, Intel Xeon).", "PBEsol single point of a slab, in VASP, 4 runs (36 atoms): 273 to 618 s each on 32 vCPUs (AMD EPYC, Intel Xeon).", "PBEsol single point of a partly opened cut, in VASP, 2 runs (36 atoms): 374 to 470 s each on 32 vCPUs (AMD EPYC).", "RPBE relaxation of the crystal, in VASP (3 atoms): 117 s on 16 vCPUs (AMD EPYC).", "RPBE single point of the closed cell, in VASP, 2 runs (36 atoms): 337 to 378 s each on 32 vCPUs (AMD EPYC, Intel Xeon).", "RPBE single point of a slab, in VASP, 4 runs (36 atoms): 384 to 747 s each on 32 vCPUs (AMD EPYC, Intel Xeon).", "RPBE single point of a partly opened cut, in VASP, 2 runs (36 atoms): 376 to 550 s each on 32 vCPUs (Intel Xeon).", "r²SCAN+rVV10 single point of the closed cell, in VASP, 2 runs (36 atoms): 371 to 660 s each on 32 vCPUs (AMD EPYC, Intel Xeon).", "r²SCAN+rVV10 single point of a slab, in VASP, 4 runs (36 atoms): 496 to 1,308 s each on 32 vCPUs (AMD EPYC, Intel Xeon).", "r²SCAN+rVV10 single point of a partly opened cut, in VASP, 2 runs (36 atoms): 465 to 942 s each on 32 vCPUs (AMD EPYC).", "r²SCAN relaxation of the crystal with its guest, in VASP, 2 runs (36 atoms): 1,509 to 1,529 s each on 32 vCPUs (AMD EPYC, Intel Xeon)."]}